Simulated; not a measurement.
{"film": "amorphous InGaZnO₄ of low density (5.53 g/cm³)", "defect": "one added Cl", "series": "Added Cl atoms in amorphous InGaZnO₄ of low density (5.53 g/cm³), from site to site", "method": "Plane-wave PAW DFT in our DFT code, at the one k-point (¼, ¼, ¼) and at the film's own fixed lattice. r²SCAN found the structures, with the middle of a smooth cutoff at 330 eV in the searches and then at 540 eV. HSE06, DD-PBE0 and HISS are single points at those structures, at 510 eV. DD-PBE0 has 1/ε∞ = 0.292 of exact exchange, by the film's calculated ε∞, and HISS is a double range-separated hybrid. An even number of electrons was relaxed without spin, and then tested for a lower magnetic state in r²SCAN, but not in the hybrids. \"HSE06, relaxed\" is no single point, but has each structure converged again in HSE06. At each charge DFT relaxed starting structures about the site. Where a first round of those gave a form of the wanted sort, with an even number of electrons, a learned potential proposed more. The lowest form of that sort was taken, which needn't be the lowest in the cell. Where hops were searched, it then settled, step by step, into any lower minimum that it reaches with its charge kept, either over less than 0.2 eV or, if that minimum is no hop away, by a way no higher than its lowest hop. The film wasn't annealed about it. Only the ion Cl⁻ was searched, between the film's atoms or in the place of an O that it pushes out. The first starts lay within about 3.5 Å of the chosen O, and were followed wherever they relaxed to. A hop moves the defect by over 1.5 Å, or changes which anions are bonded to each other. It keeps its charge all the way, and in r²SCAN has a barrier back of at least 0.15 eV. Ways on which the charge leaves for a band weren't aimed at, and don't count. A move of under 2.5 Å counts only if the ion both loses a metal and gains one. Changing places with an O was hardly searched. A hop may only cross the void that it's in, and leaving that can take several times as much, so the lowest doesn't show how mobile it is. A hop's barrier is r²SCAN's highest saddle over the start, with no zero-point energy or correction for images. Where it has several, those within 0.1 eV of that one were tested too, and some lower ones, as where its prefactor is large. Its rate adds the waiting time over any of them that lengthens the wait by a quarter or more in some method. An untested one may still be the slowest. A rate is along that one way, and counts no time in any minimum but the start. A hop's end may fall further. A single hop may be undone, so these aren't the activation energies of diffusion. Climbing-image nudged elastic bands (NEBs) ran towards the likeliest neighbouring minima. A saddle was sought at each hump, and any that converged was relaxed down both sides, until saddles, or NEBs with no hump, joined the two ends, or a few rounds had run. The lowest hops found are given, with each sort of end in turn. Rates are from harmonic transition-state theory with quantum modes and no thermal expansion, times Skodje and Truhlar's tunnelling factor for a parabolic barrier. A prefactor is one saddle's rate divided by exp(−barrier/kT), so it includes the zero-point energy, which the barrier leaves out. Every method's rate has r²SCAN's prefactor, in which any other mode within 15 cm⁻¹ of zero counts as 15. The modes are the whole cell's, at the lower cutoff. Structures and charges are r²SCAN's. A way that was still unjoined after a few rounds of NEBs was dropped, unless those put it under every joined hop, in which case more were run. In, Ga and Zn count as bonded to O, F or N within 2.65, 2.35 and 2.5 Å, and to Cl within 0.35 more. Two anions are bonded within 2.1 Å, or 2.3 with Cl. A metal's count of O leaves out an added O₂. Its bond to O is broken or made if it passes that length by 0.15 Å on both sides.", "film's_making": "The film is modelled by 8 cubic, periodic and stoichiometric cells of 168 atoms, with no surface and no hydrogen of their own. A learned potential cooled each from a melt, at 10 K/ps from 1,900 to 700 K, in a swollen box that it then released, which left it less dense, with wider voids. r²SCAN relaxed the cells to zero pressure, though a cube keeps a shear stress of about 1 GPa, and aged them: it put a vacancy (neutral, and +2) or a proton at each O, or a hydride beside each metal atom, relaxed, undid that and relaxed again, and kept any form that was over 0.04 eV lower with no O–O or metal–metal bond. A wider search can still find lower ones. A sputtered or ALD film isn't made so, and its structure may differ.", "known_errors": "At 14 sites of seven such defects in two compositions, r²SCAN's search was repeated with about twice the starts and paths. Two, of F and Cl in an O's place, found lower starts and hadn't ended. Of the others' 14 lowest barriers, eight stayed within 0.05 eV, and six fell, by 3 to 23%, so a lower hop is often missed. Converged again in cells four times as large, in r²SCAN at the lower cutoff, 13 barriers moved by 0.06 eV (root mean square; 4% of their mean), and one of them by about 20%. Another, which moves 26 atoms, didn't converge there. At the same structures, 94 r²SCAN barriers, none of them O₂'s, differed in VASP by 0.05 eV (root mean square; 4% of their mean), and the oxide ion's by 9%. Against the RPA at the same structures, 131 barriers of F, Cl, N₂ and the oxide ion differed by 8% in r²SCAN, 4% in HSE06, 5% in DD-PBE0 and 14% in HISS (root mean squares, over their mean of 1.3 eV). These defects' prefactors weren't tested, and nor was the harmonic approximation.", "lab_check": "We know of no measured barrier or rate that is surely this defect's, so these values are unchecked.", "cell": {"atoms": "In24 Ga24 Zn24 O96", "side_Å": 13.27, "film's_density_g/cm³": 5.53}, "site": "cell 6, site 156, an O that was chosen at random, apart from its cell's others", "charges": [{"charge": "−1", "start": {"it_is": "a chloride ion", "its_anions": [{"atom": "Cl", "its_metals_(and_how_many_O_each_has)": "Zn at 2.32 Å (3 O)", "Bader_charge_e": -0.7}]}, "search": "21 relaxations at neighbouring places, 24 NEBs and 22 saddles, some of which may be the same", "hops": [{"hop": "Cl moves to another place", "its_move_Å": 3.04, "its_metals": {"kept": "none", "lost": "Zn", "gained": "InZn2"}, "saddles_on_the_way": 2, "film's_change": {"furthest_move": "Cl by 3.04 Å", "move_over_0.5_Å": "1 Cl, 4 O, 1 Zn and 1 Ga", "bonds_broken": "1 In–O", "bonds_made": "1 Ga–O"}, "saddle": {"its_unstable_mode_moves_most": "Cl", "its_anions": [{"atom": "Cl", "its_metals_(and_how_many_O_each_has)": "Zn at 2.44 Å (4 O), In at 2.97 Å (5 O)", "Bader_charge_e": -0.7}], "atoms_within_3.5_Å_of_the_moving_Cl_xyz": "Cl 0.00 0.00 0.00; Zn -1.46 -1.23 -1.51; O 0.32 -0.93 -2.75; In 2.13 -1.27 -1.64; In 0.73 1.22 -2.87; O 3.20 -0.19 -0.28; O -3.05 0.00 -1.13; O -1.80 -2.71 -0.17; O 1.53 2.55 -1.39; Zn -3.21 0.11 0.78; O -2.43 -0.99 2.19; Zn -0.05 -3.39 0.47", "imaginary_wavenumber_cm⁻¹": 39}, "end": {"it_is": "a chloride ion", "its_anions": [{"atom": "Cl", "its_metals_(and_how_many_O_each_has)": "Zn at 2.39 Å (5 O), Zn at 2.81 Å (4 O), In at 2.92 Å (4 O)", "Bader_charge_e": -0.69}]}, "end_over_the_start_eV": {"r²SCAN": 0.09, "HSE06": 0.17, "DD-PBE0": 0.2, "HISS": 0.27, "HSE06, relaxed": 0.17}, "barrier_eV": {"r²SCAN": 0.53, "HSE06": 0.72, "DD-PBE0": 0.78, "HISS": 0.99, "HSE06, relaxed": 0.72}, "barrier's_range_across_methods": {"eV": 0.46, "percent_of_their_mean": 62}, "zero-point_change_eV": -0.07, "rates": {"100 °C": {"prefactor_THz": 21.0, "log10_of_the_rate_per_second": {"r²SCAN": 6.2, "HSE06": 3.6, "DD-PBE0": 2.8, "HISS": 0.0, "HSE06, relaxed": 3.6}, "range_in_decades": 6.2}, "250 °C": {"prefactor_THz": 15.0, "log10_of_the_rate_per_second": {"r²SCAN": 8.1, "HSE06": 6.3, "DD-PBE0": 5.7, "HISS": 3.7, "HSE06, relaxed": 6.3}, "range_in_decades": 4.4}, "400 °C": {"prefactor_THz": 13.0, "log10_of_the_rate_per_second": {"r²SCAN": 9.1, "HSE06": 7.7, "DD-PBE0": 7.3, "HISS": 5.7, "HSE06, relaxed": 7.7}, "range_in_decades": 3.4}}}, {"hop": "Cl moves to another place", "its_move_Å": 1.78, "its_metals": {"kept": "none", "lost": "Zn", "gained": "In2"}, "saddles_on_the_way": 3, "at_the_highest": "a rearrangement on the way", "film's_change": {"furthest_move": "Cl by 1.78 Å", "move_over_0.5_Å": "1 Cl, 2 In, 9 O, 3 Zn and 1 Ga", "bonds_broken": "6 In–O, 1 Ga–O and 2 Zn–O", "bonds_made": "3 In–O, 2 Ga–O and 3 Zn–O"}, "saddle": {"its_unstable_mode_moves_most": "Zn", "its_anions": [{"atom": "Cl", "its_metals_(and_how_many_O_each_has)": "In at 2.68 Å (4 O), In at 2.68 Å (5 O)", "Bader_charge_e": -0.68}], "moving_O's_metals": "Ga at 1.82 Å (4 O), In at 2.10 Å (5 O), Zn at 2.13 Å (5 O)", "atoms_within_3.5_Å_of_the_moving_O_xyz": "O 0.00 0.00 0.00; Ga -1.39 0.01 -1.17; In -0.20 1.23 1.69; Zn 1.41 -1.52 0.48; Zn 2.25 1.06 -0.38; Zn -1.55 -1.84 1.16; O 1.18 2.47 0.49; O -0.63 -1.02 -2.54; O 2.61 -0.12 1.06; O -0.84 -0.65 2.67; O -0.15 -2.86 0.22; O -2.46 -1.43 -0.57; O -2.21 1.74 1.00; O 2.39 0.61 -2.29; O -2.42 1.33 -1.98; O 2.50 -2.09 -1.06", "imaginary_wavenumber_cm⁻¹": 57}, "end": {"it_is": "a chloride ion", "its_anions": [{"atom": "Cl", "its_metals_(and_how_many_O_each_has)": "In at 2.54 Å (4 O), In at 2.58 Å (5 O)", "Bader_charge_e": -0.64}]}, "end_over_the_start_eV": {"r²SCAN": -0.13, "HSE06": 0.07, "DD-PBE0": 0.08, "HISS": 0.12, "HSE06, relaxed": 0.07}, "barrier_eV": {"r²SCAN": 0.67, "HSE06": 0.78, "DD-PBE0": 0.78, "HISS": 0.79, "HSE06, relaxed": 0.79}, "barrier's_range_across_methods": {"eV": 0.12, "percent_of_their_mean": 16}, "zero-point_change_eV": -0.02, "other_saddles_that_slow_it": [{"over_r²SCAN's_highest_eV": {"r²SCAN": -0.03, "HSE06": 0.0, "DD-PBE0": 0.01, "HISS": 0.03}, "imaginary_wavenumber_cm⁻¹": 40, "zero-point_change_eV": -0.03, "prefactor_THz": {"100 °C": 9.7, "250 °C": 8.9, "400 °C": 8.6}}], "rates": {"100 °C": {"prefactor_THz": 9.0, "log10_of_the_rate_per_second": {"r²SCAN": 3.8, "HSE06": 2.1, "DD-PBE0": 2.0, "HISS": 1.7, "HSE06, relaxed": 2.0}, "range_in_decades": 2.1}, "250 °C": {"prefactor_THz": 8.7, "log10_of_the_rate_per_second": {"r²SCAN": 6.3, "HSE06": 5.1, "DD-PBE0": 5.0, "HISS": 4.8, "HSE06, relaxed": 5.1}, "range_in_decades": 1.5}, "400 °C": {"prefactor_THz": 8.5, "log10_of_the_rate_per_second": {"r²SCAN": 7.7, "HSE06": 6.8, "DD-PBE0": 6.7, "HISS": 6.6, "HSE06, relaxed": 6.7}, "range_in_decades": 1.2}}, "notes": ["Its rates count the other saddle given too, while the barrier and the prefactor beside them are those of r²SCAN's highest alone. A height over it is from single points at both saddles, as the search left them, with spin tested only at a narrow gap. Relaxed HSE06 takes HSE06's.", "Much of the cell rearranges on the way, so its barrier and prefactor may depend strongly on the cell's size."]}], "barriers_of_the_other_hops_that_were_found,_in_r²SCAN_at_the_lower_cutoff_eV": [1.96, 2.15, 3.26], "notes": ["r²SCAN's search also met a minimum 0.29 eV under the start, with the defect 1.8 Å away and 17 of the atoms moved by over 0.5 Å. That may be a gain of the film's own."]}], "note_on_the_runs": "A run of rough relaxations has up to four, with the time of all and the steps of the longest.", "run_times": ["rough r²SCAN relaxations of a search, in our DFT code, 6 runs (169 atoms): 464 to 1,432 s each on 4 vCPUs (AMD EPYC, Intel Xeon).", "rough r²SCAN bands, with their saddles and descents, in our DFT code, 24 runs (169 atoms): 296 to 5,781 s each on 4 vCPUs (AMD EPYC, AMD EPYC 9755, Intel Xeon).", "r²SCAN saddle search and single point, in our DFT code, 2 runs (169 atoms): 354 to 401 s each on 8 vCPUs (AMD EPYC 9755).", "single points in HSE06, DD-PBE0, HISS, with the search for lower states, in our DFT code, 4 runs (169 atoms): 44 to 96 s each on one H100.", "HSE06 saddle search and single point, in our DFT code, 2 runs (169 atoms): 33 to 35 s each on one H100.", "r²SCAN relaxation and single point, in our DFT code, 2 runs (169 atoms): 276 to 285 s each on 8 vCPUs (AMD EPYC 9755).", "HSE06 relaxation and single point, in our DFT code, 2 runs (169 atoms): 24 to 26 s each on one H100.", "the whole cell's rough r²SCAN force constants, by finite differences, in our DFT code, 5 runs (169 atoms): 196 to 290 s each on one H100.", "single points in r²SCAN, HSE06, DD-PBE0, HISS, with the search for lower states, in our DFT code, 3 runs (169 atoms): 45 to 70 s each on one H100."]}